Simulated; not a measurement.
{"material": "Fm-3m HfC(100) on Pnma GeSe(100)", "family": "metals on semiconductors and insulators", "design": {"substrate": "GeSe", "film": "HfC", "fit": 1}, "method": "One abrupt interface between two stoichiometric slabs in vacuum, at 0 K, with the film strained to the substrate. Each crystal was relaxed beforehand in r²SCAN+rVV10 in VASP. The learned potential PET-MAD ranked its faces and endings, and with D3 chose the arrangement, and but for a ferromagnet set the film's thinning and inner displacements and each slab's far face, which DFT holds as they are. r²SCAN+rVV10 in our DFT code (PAW, 480 eV, dipole correction) relaxed up to 6 Å on each side of the interface, and the same atoms of each slab alone, for up to three pairs of endings. The values are those of the pair with the highest work of separation less what its two cuts cost in the potential. Band edges are those of the unstrained bulk crystals in HSE06, plus any spin–orbit shift from r²SCAN in VASP, lined up by the atoms' potentials in each slab's middle, and followed to the interface along any field there.", "check_against_measurements": {"summary": "The barriers were compared with published measurements on 249 pairs, whatever face was measured and with a pair's two barriers related by its measured gap, and were 0.45 eV off for electrons and 0.53 for holes (root mean square), with the largest misses on wide gaps. Their differences between two substrates under one metal beat predicting none, though for electrons only narrowly without the gaps of over 5 eV, but those between two metals on one substrate didn't: they were 0.44 eV off against 0.38, though 70% of those measured at 0.2 eV or more had the right sign. The works were compared with those of 62 pairs, mostly from liquid drops on ceramics or glass and then raised by 28% (the median by which the solid metals' calculated surface energies exceed their liquids' measured surface tensions), and were 0.76 J/m² too high on average, most of all on nitrides, SiC and diamond, and their differences were worse than predicting none (1.04 against 0.54 J/m²). The dipole is unchecked. Where two metals' barriers were calculated to differ by 0.65 eV or more, the measured difference was typically a third of that, so a ranking of metals is the calculation's, and may not hold in real contacts. The 25 electron barriers that were calculated at 0.6 eV or less, with 1.5 eV or more for holes, were 0.5 eV too low on average. About a fifth of the library was added after this comparison: most of its magnets, ordered alloys and semimetals, every crystal of over 24 atoms, and those with Pr, Nd or a noble gas. Eleven electron barriers with those metals, seven of them Cr's, were then 0.77 eV off, or 0.43 without Cr on BN, which was 2.2 eV too low. Three more were stopped unfinished.", "properties": {"electron barrier": {"bar": "missed, with an error in a change of substrate of 0.63 eV, against a bar of 0.40 and 1.31 for predicting no change", "least_change_taken_as_resolved": "0.65 eV"}, "hole barrier": {"bar": "missed, with an error in a change of substrate of 0.80 eV, against a bar of 0.40 and 1.71 for predicting no change", "least_change_taken_as_resolved": "0.8 eV"}}, "failed": {"a barrier's change between two metals on one substrate": "an error of 0.44 eV, against a bar of 0.40 and 0.38 for predicting no change", "work of separation": "an error in a change of 1.04 J/m², against a bar of 0.45 and 0.54 for predicting no change"}}, "warnings": ["Nothing tests whether the two crystals would react, or whether this interface could be grown. Other faces, endings or oxygen contents can give very different values."], "caution": "Some of these results are doubtful; see the notes after them.", "substrate": {"formula": "GeSe", "space_group": "Pnma", "lattice_lengths_A": [10.904, 3.785, 4.571], "face": "(100)", "cells_in_the_ending": 1, "outer_planes_before_relaxing": "GeSe, GeSe at 2.6 Å", "hse06_gap_eV": 1.33, "spin_orbit_coupling_included": true, "bare_ionisation_energy_eV": 4.96, "bare_electron_affinity_eV": 3.63}, "film": {"formula": "HfC", "space_group": "Fm-3m", "lattice_lengths_A": [4.632, 4.632, 4.632], "face": "(100)", "cells_in_the_ending": 1, "outer_planes_before_relaxing": "HfC, HfC at 2.3 Å", "bare_work_function_eV": 4.24}, "fit": "8 cells of HfC(100) on 5 of GeSe(100), with [001] along [001], in 86.5 Å² and 180 atoms; the film is strained by +2.1% and −1.3% in the plane and +0.1% along its normal", "values": {"electron_barrier_eV": 0.83, "hole_barrier_eV": 0.51, "work_of_separation_J_per_m2": 0.69, "shortest_distance_across_A": 2.22, "interface_dipole_eV": -0.22}, "standard_errors": {}, "definitions": {"electron_barrier_eV": "The substrate's conduction edge less the Fermi level.", "hole_barrier_eV": "The Fermi level less the substrate's valence edge.", "work_of_separation_J_per_m2": "The energy to part the interface into two relaxed slabs, with the film still strained.", "shortest_distance_across_A": "The shortest distance between an atom of the substrate and one of the film.", "interface_dipole_eV": "How far joining raises the film's levels against the substrate's, from where a common vacuum level puts them."}, "search": ["the learned potential PET-MAD, with D3's dispersion, relaxed 32 placings, and has a work of separation of 0.76 J/m² for this one", "GeSe ends, before relaxing and in one cell of its face, in GeSe, GeSe at 2.6 Å", "HfC ends, before relaxing and in one cell of its face, in HfC, HfC at 2.3 Å"], "other_endings": [], "bonding": "shortest distance across 2.22 Å (C–Ge, the film's atom first); contacts within 1.17 times their covalent radii and 0.7 Å of both atoms' shortest: C–Ge 2.3 per nm² at 2.22 Å, Hf–Se 3.5 per nm² at 2.86–3.25 Å, Hf–Ge 5.8 per nm² at 2.87–3.13 Å", "structure": {"cell_A": [[0.0, 4.571, 0.0], [-18.927, 0.0, 0.0], [0.0, 0.0, 50.4]], "symbols": "Ge Se Se Ge Ge Se Se Ge Ge Se Se Ge Ge Se Se Ge Ge Se Se Ge Ge Se Se Ge Ge Se Se Ge Ge Se Se Ge Ge Se Se Ge Ge Se Se Ge Ge Se Se Ge Ge Se Se Ge Ge Se Se Ge Ge Se Se Ge Ge Se Se Ge Ge Se Se Ge Ge Se Se Ge Ge Se Se Ge Ge Se Se Ge Ge Se Se Ge Ge Se Se Ge Ge Se Se Ge Ge Se Se Ge Ge Se Se Ge Ge Se Se Ge Hf C Hf C Hf C Hf C Hf C Hf C Hf C Hf C Hf C Hf C Hf C Hf C Hf C Hf C Hf C Hf C Hf C Hf C Hf C Hf C Hf C Hf C Hf C Hf C Hf C Hf C Hf C Hf C Hf C Hf C Hf C Hf C Hf C Hf C Hf C Hf C Hf C Hf C Hf C Hf C", "substrate_atoms": 100, "positions_from_the_learned_potential_A": [[-12.31, 2.82, 6.81], [-14.2, 4.54, 7.03], [-12.3, 2.26, 9.29], [-14.2, 0.55, 9.5], [-12.3, 4.04, 12.33], [-14.2, 2.34, 12.6], [-12.3, 0.05, 14.83], [-14.2, 1.75, 15.09], [-12.3, 2.82, 17.78], [-14.2, 4.52, 18.05], [-12.3, 2.23, 20.28], [-14.2, 0.53, 20.55], [-12.3, 4.04, 23.24], [-14.2, 2.34, 23.5], [-12.3, 0.05, 25.73], [-14.2, 1.75, 26.0], [-12.36, 3.15, 28.83], [-14.28, 0.16, 29.03], [-12.4, 2.6, 31.34], [-14.23, 0.77, 31.48], [-8.52, 2.82, 6.81], [-10.41, 4.54, 7.03], [-8.52, 2.26, 9.29], [-10.41, 0.55, 9.5], [-8.52, 4.04, 12.33], [-10.41, 2.34, 12.6], [-8.52, 0.05, 14.83], [-10.41, 1.75, 15.09], [-8.52, 2.82, 17.78], [-10.41, 4.52, 18.05], [-8.52, 2.23, 20.28], [-10.41, 0.53, 20.55], [-8.52, 4.04, 23.24], [-10.41, 2.34, 23.5], [-8.52, 0.05, 25.73], [-10.41, 1.75, 26.0], [-8.48, 3.15, 28.82], [-10.42, 0.29, 29.16], [-8.43, 2.6, 31.34], [-10.41, 1.02, 31.55], [-4.74, 2.82, 6.81], [-6.63, 4.54, 7.03], [-4.73, 2.26, 9.29], [-6.63, 0.55, 9.5], [-4.73, 4.04, 12.33], [-6.62, 2.34, 12.6], [-4.73, 0.05, 14.83], [-6.62, 1.75, 15.09], [-4.73, 2.82, 17.78], [-6.62, 4.52, 18.05], [-4.73, 2.23, 20.28], [-6.62, 0.53, 20.55], [-4.73, 4.04, 23.24], [-6.62, 2.34, 23.5], [-4.73, 0.05, 25.73], [-6.62, 1.75, 26.0], [-4.54, 2.97, 28.7], [-6.55, 0.17, 29.02], [-4.69, 2.39, 31.27], [-6.61, 0.78, 31.49], [-0.95, 2.82, 6.81], [-2.84, 4.54, 7.03], [-0.95, 2.26, 9.29], [-2.84, 0.55, 9.5], [-0.95, 4.04, 12.33], [-2.84, 2.34, 12.6], [-0.95, 0.05, 14.83], [-2.84, 1.75, 15.09], [-0.95, 2.82, 17.78], [-2.84, 4.52, 18.05], [-0.95, 2.23, 20.28], [-2.84, 0.53, 20.55], [-0.95, 4.04, 23.24], [-2.84, 2.34, 23.5], [-0.95, 0.05, 25.73], [-2.84, 1.75, 26.0], [-0.95, 3.2, 28.17], [-2.77, 0.05, 29.02], [-0.96, 1.81, 31.64], [-3.06, 0.64, 32.25], [-16.09, 2.82, 6.81], [-17.98, 4.54, 7.03], [-16.09, 2.26, 9.29], [-17.98, 0.55, 9.5], [-16.09, 4.04, 12.33], [-17.98, 2.34, 12.6], [-16.09, 0.05, 14.83], [-17.98, 1.75, 15.09], [-16.09, 2.82, 17.78], [-17.98, 4.52, 18.05], [-16.09, 2.23, 20.28], [-17.98, 0.53, 20.55], [-16.09, 4.04, 23.24], [-17.98, 2.34, 23.5], [-16.09, 0.05, 25.73], [-17.98, 1.75, 26.0], [-16.3, 2.97, 28.71], [-18.06, 0.05, 29.03], [-16.15, 2.39, 31.28], [-17.79, 0.64, 32.25], [-0.96, 1.12, 43.51], [-0.96, 3.4, 43.59], [-0.96, 3.41, 41.25], [-0.96, 1.12, 41.31], [-0.96, 1.12, 38.98], [-0.96, 3.41, 38.98], [-0.96, 3.43, 36.69], [-0.96, 1.15, 36.66], [-0.96, 1.18, 34.41], [-0.96, 3.49, 34.43], [-5.69, 1.12, 43.51], [-5.69, 3.4, 43.59], [-5.69, 3.41, 41.25], [-5.69, 1.12, 41.31], [-5.69, 1.12, 38.98], [-5.69, 3.41, 38.98], [-5.71, 3.4, 36.68], [-5.69, 1.12, 36.64], [-5.77, 1.11, 34.42], [-5.71, 3.4, 34.41], [-3.33, 3.4, 43.51], [-3.33, 1.12, 43.59], [-3.32, 1.12, 41.25], [-3.33, 3.4, 41.31], [-3.33, 3.4, 38.98], [-3.33, 1.12, 38.98], [-3.33, 1.13, 36.69], [-3.33, 3.42, 36.63], [-3.35, 3.41, 34.41], [-3.33, 1.16, 34.29], [-10.43, 1.12, 43.51], [-10.42, 3.4, 43.59], [-10.42, 3.41, 41.25], [-10.43, 1.12, 41.31], [-10.42, 1.12, 38.98], [-10.42, 3.41, 38.98], [-10.42, 3.39, 36.69], [-10.43, 1.1, 36.67], [-10.43, 1.08, 34.45], [-10.42, 3.37, 34.42], [-8.06, 3.4, 43.51], [-8.06, 1.12, 43.59], [-8.06, 1.12, 41.25], [-8.06, 3.4, 41.31], [-8.06, 3.4, 38.98], [-8.06, 1.12, 38.98], [-8.07, 1.11, 36.69], [-8.06, 3.39, 36.65], [-8.08, 3.38, 34.39], [-8.07, 1.09, 34.4], [-15.16, 1.12, 43.51], [-15.16, 3.4, 43.59], [-15.15, 3.41, 41.25], [-15.16, 1.12, 41.31], [-15.16, 1.12, 38.98], [-15.16, 3.41, 38.98], [-15.14, 3.4, 36.68], [-15.16, 1.11, 36.64], [-15.09, 1.11, 34.42], [-15.14, 3.4, 34.42], [-12.79, 3.4, 43.51], [-12.79, 1.12, 43.59], [-12.79, 1.12, 41.25], [-12.79, 3.4, 41.31], [-12.79, 3.4, 38.98], [-12.79, 1.12, 38.98], [-12.78, 1.11, 36.69], [-12.79, 3.39, 36.65], [-12.77, 3.38, 34.39], [-12.78, 1.09, 34.4], [-17.52, 3.4, 43.51], [-17.52, 1.12, 43.59], [-17.52, 1.12, 41.25], [-17.52, 3.4, 41.31], [-17.52, 3.4, 38.98], [-17.52, 1.12, 38.98], [-17.52, 1.13, 36.69], [-17.52, 3.42, 36.63], [-17.5, 3.41, 34.41], [-17.52, 1.16, 34.29]], "relaxed_positions_A": [[-12.31, 2.82, 6.81], [-14.2, 4.54, 7.03], [-12.3, 2.26, 9.29], [-14.2, 0.55, 9.5], [-12.3, 4.04, 12.33], [-14.2, 2.34, 12.6], [-12.3, 0.05, 14.83], [-14.2, 1.75, 15.09], [-12.3, 2.82, 17.78], [-14.2, 4.52, 18.05], [-12.3, 2.23, 20.28], [-14.2, 0.53, 20.55], [-12.3, 4.04, 23.24], [-14.2, 2.34, 23.5], [-12.3, 0.05, 25.73], [-14.2, 1.75, 26.0], [-12.35, 3.07, 28.77], [-14.3, 0.1, 28.97], [-12.39, 2.53, 31.28], [-14.21, 0.71, 31.43], [-8.52, 2.82, 6.81], [-10.41, 4.54, 7.03], [-8.52, 2.26, 9.29], [-10.41, 0.55, 9.5], [-8.52, 4.04, 12.33], [-10.41, 2.34, 12.6], [-8.52, 0.05, 14.83], [-10.41, 1.75, 15.09], [-8.52, 2.82, 17.78], [-10.41, 4.52, 18.05], [-8.52, 2.23, 20.28], [-10.41, 0.53, 20.55], [-8.52, 4.04, 23.24], [-10.41, 2.34, 23.5], [-8.52, 0.05, 25.73], [-10.41, 1.75, 26.0], [-8.48, 3.07, 28.77], [-10.42, 0.21, 29.11], [-8.45, 2.53, 31.28], [-10.41, 0.94, 31.5], [-4.74, 2.82, 6.81], [-6.63, 4.54, 7.03], [-4.73, 2.26, 9.29], [-6.63, 0.55, 9.5], [-4.73, 4.04, 12.33], [-6.62, 2.34, 12.6], [-4.73, 0.05, 14.83], [-6.62, 1.75, 15.09], [-4.73, 2.82, 17.78], [-6.62, 4.52, 18.05], [-4.73, 2.23, 20.28], [-6.62, 0.53, 20.55], [-4.73, 4.04, 23.24], [-6.62, 2.34, 23.5], [-4.73, 0.05, 25.73], [-6.62, 1.75, 26.0], [-4.55, 2.93, 28.71], [-6.53, 0.1, 28.97], [-4.7, 2.38, 31.28], [-6.62, 0.72, 31.43], [-0.95, 2.82, 6.81], [-2.84, 4.54, 7.03], [-0.95, 2.26, 9.29], [-2.84, 0.55, 9.5], [-0.95, 4.04, 12.33], [-2.84, 2.34, 12.6], [-0.95, 0.05, 14.83], [-2.84, 1.75, 15.09], [-0.95, 2.82, 17.78], [-2.84, 4.52, 18.05], [-0.95, 2.23, 20.28], [-2.84, 0.53, 20.55], [-0.95, 4.04, 23.24], [-2.84, 2.34, 23.5], [-0.95, 0.05, 25.73], [-2.84, 1.75, 26.0], [-0.95, 3.18, 28.21], [-2.77, 0.04, 29.01], [-0.95, 1.94, 31.65], [-3.02, 0.63, 32.17], [-16.09, 2.82, 6.81], [-17.98, 4.54, 7.03], [-16.09, 2.26, 9.29], [-17.98, 0.55, 9.5], [-16.09, 4.04, 12.33], [-17.98, 2.34, 12.6], [-16.09, 0.05, 14.83], [-17.98, 1.75, 15.09], [-16.09, 2.82, 17.78], [-17.98, 4.52, 18.05], [-16.09, 2.23, 20.28], [-17.98, 0.53, 20.55], [-16.09, 4.04, 23.24], [-17.98, 2.34, 23.5], [-16.09, 0.05, 25.73], [-17.98, 1.75, 26.0], [-16.28, 2.92, 28.71], [-18.05, 0.04, 29.01], [-16.13, 2.37, 31.29], [-17.82, 0.62, 32.17], [-0.96, 1.12, 43.5], [-0.96, 3.41, 43.58], [-0.96, 3.41, 41.25], [-0.96, 1.12, 41.3], [-0.96, 1.12, 38.97], [-0.96, 3.41, 38.97], [-0.96, 3.42, 36.66], [-0.96, 1.15, 36.66], [-0.96, 1.17, 34.4], [-0.96, 3.5, 34.43], [-5.69, 1.12, 43.5], [-5.69, 3.41, 43.58], [-5.69, 3.41, 41.25], [-5.69, 1.12, 41.3], [-5.69, 1.12, 38.97], [-5.69, 3.41, 38.97], [-5.7, 3.41, 36.67], [-5.69, 1.12, 36.64], [-5.74, 1.12, 34.41], [-5.72, 3.41, 34.4], [-3.33, 3.41, 43.5], [-3.33, 1.12, 43.58], [-3.32, 1.12, 41.25], [-3.33, 3.41, 41.3], [-3.33, 3.41, 38.97], [-3.33, 1.12, 38.97], [-3.33, 1.12, 36.66], [-3.33, 3.42, 36.63], [-3.36, 3.41, 34.39], [-3.33, 1.16, 34.3], [-10.43, 1.12, 43.5], [-10.42, 3.41, 43.58], [-10.42, 3.41, 41.25], [-10.43, 1.12, 41.3], [-10.42, 1.12, 38.97], [-10.42, 3.41, 38.97], [-10.42, 3.4, 36.67], [-10.42, 1.11, 36.67], [-10.42, 1.09, 34.42], [-10.42, 3.37, 34.39], [-8.06, 3.41, 43.5], [-8.06, 1.12, 43.58], [-8.06, 1.12, 41.25], [-8.06, 3.41, 41.3], [-8.06, 3.41, 38.97], [-8.06, 1.12, 38.97], [-8.07, 1.12, 36.67], [-8.06, 3.4, 36.65], [-8.08, 3.39, 34.39], [-8.07, 1.1, 34.38], [-15.16, 1.12, 43.5], [-15.16, 3.41, 43.58], [-15.15, 3.41, 41.25], [-15.16, 1.12, 41.3], [-15.16, 1.12, 38.97], [-15.16, 3.41, 38.97], [-15.15, 3.41, 36.67], [-15.16, 1.12, 36.64], [-15.1, 1.12, 34.41], [-15.13, 3.41, 34.4], [-12.79, 3.41, 43.5], [-12.79, 1.12, 43.58], [-12.79, 1.12, 41.25], [-12.79, 3.41, 41.3], [-12.79, 3.41, 38.97], [-12.79, 1.12, 38.97], [-12.78, 1.12, 36.67], [-12.79, 3.4, 36.65], [-12.77, 3.39, 34.39], [-12.78, 1.1, 34.38], [-17.52, 3.41, 43.5], [-17.52, 1.12, 43.58], [-17.52, 1.12, 41.25], [-17.52, 3.41, 41.3], [-17.52, 3.41, 38.97], [-17.52, 1.12, 38.97], [-17.52, 1.12, 36.66], [-17.52, 3.42, 36.63], [-17.49, 3.41, 34.39], [-17.51, 1.16, 34.3]], "largest_force_eV_per_A": 0.015}, "notes_on_the_results": {"known_limit": "Against measurements of liquid metals on crystals with a gap, this method's works of separation did worse than predicting no change. They are those of ideal, clean faces, and can be many times the measured ones, above all on diamond, SiC and nitrides. "}, "run_times": ["structure search with the learned potential PET-MAD and D3 (180 atoms): 231 s on 16 vCPUs (AMD EPYC).", "r²SCAN+rVV10 potentials and edges of a bulk crystal in our DFT code (8 atoms): 7 s on 16 vCPUs (AMD EPYC).", "HSE06 band edges of a bulk crystal in our DFT code (8 atoms): 10 s on 16 vCPUs (AMD EPYC).", "r²SCAN+rVV10 relaxation of a slab in our DFT code, 3 runs (80 to 180 atoms): 156 to 1,863 s each on 16 vCPUs (AMD EPYC, Intel Xeon).", "r²SCAN+rVV10 single point of a slab in our DFT code (180 atoms): 352 s on 60 vCPUs (AMD EPYC).", "r²SCAN+rVV10 single point of a slab in our DFT code, 2 runs (80 to 100 atoms): 111 to 255 s each on 16 vCPUs (Intel Xeon)."]}